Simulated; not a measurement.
{"material": "P2₁/c HfO₂(11-1) on P2/c YTaO₄(11-1)", "family": "junctions of semiconductors and insulators", "design": {"substrate": "YTaO4", "film": "HfO2", "fit": 1}, "method": "One abrupt interface between two stoichiometric slabs in vacuum, at 0 K, with the film strained to the substrate. Indices are on the axes of each space group's standard setting. Each crystal was relaxed beforehand in r²SCAN+rVV10 in VASP. The learned potential PET-MAD ranked its faces and endings, and with D3 chose the arrangement, and but for magnetic metals and some other magnets set the film's thinning and inner displacements and each slab's far face, which DFT holds as they are. r²SCAN+rVV10 in our DFT code (PAW, 480 eV, dipole correction) relaxed up to 6 Å on each side of the interface, and the same atoms of each slab alone, for up to three pairs of endings. The values are those of the pair with the highest work of separation less the cost of its two cuts, which is the potential's less what the bare slabs gain in DFT. Band edges are those of the unstrained bulk crystals in HSE06, plus any spin–orbit shift from r²SCAN in VASP, lined up by the atoms' potentials in each slab's middle, and followed to the interface along any field there.", "check_against_measurements": {"summary": "The valence offsets were compared with published measurements on 103 pairs, whatever face was measured, and the conduction offsets on 40, many of them derived from measured gaps. They were 0.91 and 0.93 eV off (root mean square). Half of the valence offsets were within 0.38 eV, but 19 missed by over 1 eV, and the worst by 3.9 eV. Sorted afterwards, those with a face that is said to be made neutral by a partly filled plane, or with a warning of a field, did no better than predicting no change, and those with a gap of over 6 eV were about 1.2 eV off. The work and the dipole are unchecked. About a fifth of the library was added after this comparison: most of its magnets, ordered alloys and semimetals, every crystal of over 24 atoms, and those with Pr, Nd or a noble gas.", "properties": {"valence offset": {"bar": "missed, with a mean error in a change of 0.92 eV, against a bar of 0.35 and 1.76 for predicting no change", "least_change_taken_as_resolved": "0.95 eV"}, "conduction offset": {"bar": "missed, with a mean error in a change of 0.70 eV, against a bar of 0.35 and 1.42 for predicting no change", "least_change_taken_as_resolved": "0.95 eV"}}}, "warnings": ["Nothing tests how far the two crystals would react in time, or whether this interface could be grown. Other faces, endings or oxygen contents can give very different values."], "substrate": {"formula": "YTaO4", "space_group": "P2/c", "lattice_lengths_A": [5.108, 5.432, 5.293], "face": "(11-1)", "cells_in_the_ending": 1, "outer_planes_before_relaxing": "O₃, Y₂TaO at 1.0 Å, TaO at 1.3 Å, O₃ at 2.0 Å", "on_the_relaxed_bare_face": "each element's outermost atom lies at a depth of 0.0 Å for O, 1.1 Å for Ta and 1.1 Å for Y", "hse06_gap_eV": 5.63, "r2scan_rvv10_gap_without_spin_orbit_coupling_eV": 4.56, "spin_orbit_coupling_included": true, "bare_ionisation_energy_eV": 8.23, "bare_electron_affinity_eV": 2.6}, "film": {"formula": "HfO2", "space_group": "P2_1/c", "lattice_lengths_A": [5.093, 5.17, 5.267], "face": "(11-1)", "cells_in_the_ending": 1, "outer_planes_before_relaxing": "O, O₂ at 0.5 Å, Hf₂O at 1.0 Å, Hf₂O at 1.4 Å", "on_the_relaxed_bare_face": "each element's outermost atom lies at a depth of 0.0 Å for O and 0.9 Å for Hf", "note": "The lattice lengths are the unstrained crystal's, and the bare levels the strained film's.", "hse06_gap_eV": 5.67, "r2scan_rvv10_gap_without_spin_orbit_coupling_eV": 4.57, "spin_orbit_coupling_included": true, "bare_ionisation_energy_eV": 7.84, "bare_electron_affinity_eV": 2.17}, "fit": "1 cell of HfO₂(11-1) on 1 of YTaO₄(11-1), with [101] along [101], in 46.2 Å² and 144 atoms; the film is strained by +3.4% and +2.6% in the plane and −2.1% along its normal", "values": {"valence_offset_eV": 0.57, "conduction_offset_eV": 0.6, "work_of_separation_J_per_m2": 2.38, "shortest_distance_across_A": 1.91, "interface_dipole_eV": 0.18, "alignment": "staggered (type II), with the lower conduction edge in YTaO₄ and the higher valence edge in HfO₂"}, "standard_errors": {}, "definitions": {"valence_offset_eV": "The film's valence edge less the substrate's.", "conduction_offset_eV": "The film's conduction edge less the substrate's.", "work_of_separation_J_per_m2": "The energy to part the interface into two relaxed slabs, with the film still strained.", "shortest_distance_across_A": "The shortest distance between an atom of the substrate and one of the film.", "interface_dipole_eV": "How far joining raises the film's levels against the substrate's, from where a common vacuum level puts them."}, "search": ["the learned potential PET-MAD, with D3's dispersion, relaxed 32 placings, and has a work of separation of 2.37 J/m² for this one", "YTaO₄ ends, before relaxing and in one cell of its face, in O₃, Y₂TaO at 1.0 Å, TaO at 1.3 Å, O₃ at 2.0 Å", "HfO₂ ends, before relaxing and in one cell of its face, in O, O₂ at 0.5 Å, Hf₂O at 1.0 Å, Hf₂O at 1.4 Å"], "other_endings": [], "bonding": "shortest distance across 1.91 Å (O–Ta, the film's atom first); contacts within 1.17 times their covalent radii and 0.7 Å of both atoms' shortest: O–Ta 2.2 per nm² at 1.91 Å, Hf–O 6.5 per nm² at 2.02–2.40 Å, O–Y 4.3 per nm² at 2.32–2.42 Å", "structure": {"cell_A": [[6.925, 0.0, 0.0], [3.324, 6.674, 0.0], [0.0, 0.0, 50.4]], "symbols": "O O O O Ta Y Y Ta O O O O O O O O Ta Y Y Ta O O O O O O O O Ta Y Y Ta O O O O O O O O Ta Y Y Ta O O O O O O O O Ta Y Y Ta O O O O O O O O Ta Y Y Ta O O O O O O O Hf O Hf Hf O Hf O O O O O O Hf O Hf Hf O Hf O O O O O O Hf O Hf Hf O Hf O O O O O O Hf O Hf Hf O Hf O O O O O O Hf O Hf Hf O Hf O O O O O O Hf O Hf Hf O Hf O O O", "substrate_atoms": 72, "positions_from_the_learned_potential_A": [[7.84, 4.75, 6.89], [4.75, 5.14, 7.3], [6.84, 0.86, 7.19], [2.74, 1.31, 7.62], [6.52, 4.1, 8.02], [4.83, 0.47, 8.03], [3.0, 3.63, 8.09], [1.3, 0.18, 8.15], [5.1, 2.73, 8.01], [7.83, 3.15, 8.97], [6.47, 5.69, 9.07], [2.85, 5.72, 9.11], [1.21, 0.61, 10.11], [4.78, 0.8, 10.29], [3.31, 3.15, 10.31], [6.01, 3.63, 10.96], [9.76, 6.23, 11.02], [8.12, 2.7, 11.15], [6.3, 5.94, 11.29], [4.66, 2.43, 11.38], [8.4, 5.03, 11.45], [4.21, 5.48, 12.05], [6.34, 1.23, 12.12], [2.94, 1.34, 12.28], [4.54, 2.9, 13.3], [8.07, 3.02, 13.46], [6.59, 5.44, 13.53], [9.34, 5.88, 14.15], [2.84, 1.82, 14.19], [4.5, 4.99, 14.32], [6.3, 1.51, 14.42], [7.96, 4.67, 14.54], [1.47, 0.62, 14.59], [4.21, 1.06, 15.21], [2.74, 3.48, 15.27], [6.27, 3.6, 15.43], [7.86, 5.16, 16.46], [4.46, 5.27, 16.62], [6.59, 1.02, 16.68], [2.41, 1.46, 17.3], [6.16, 4.08, 17.35], [4.5, 0.57, 17.47], [2.7, 3.76, 17.58], [1.04, 0.25, 17.7], [4.79, 2.87, 17.75], [7.53, 3.31, 18.37], [6.06, 5.74, 18.43], [9.59, 5.85, 18.59], [0.94, 0.74, 19.62], [4.43, 0.84, 19.79], [2.99, 3.29, 19.84], [5.73, 3.75, 20.44], [9.49, 6.34, 20.51], [7.82, 2.83, 20.62], [6.03, 6.06, 20.74], [4.38, 2.53, 20.83], [8.13, 5.13, 20.96], [3.94, 5.57, 21.53], [6.1, 1.33, 21.54], [2.56, 1.49, 21.77], [4.32, 2.92, 22.72], [7.69, 3.09, 22.94], [6.34, 5.79, 22.99], [9.03, 6.15, 23.65], [2.56, 1.96, 23.67], [4.2, 5.2, 23.76], [5.97, 1.76, 23.91], [7.7, 4.82, 23.91], [1.17, 0.85, 24.45], [3.91, 1.3, 24.84], [2.6, 3.69, 24.42], [5.84, 3.99, 24.7], [3.49, 3.14, 43.51], [7.35, 2.25, 43.02], [5.23, 5.59, 42.93], [5.24, 3.22, 42.61], [5.13, 1.12, 42.53], [0.26, 0.28, 42.38], [7.09, 6.25, 42.09], [9.05, 5.36, 42.44], [2.05, 3.27, 42.12], [2.33, 1.07, 41.58], [6.92, 4.26, 41.45], [4.02, 3.46, 41.07], [6.99, 0.52, 40.43], [7.41, 6.48, 40.04], [1.79, 3.06, 39.88], [2.05, 0.78, 39.53], [5.19, 5.4, 39.33], [7.17, 4.4, 39.33], [3.83, 3.82, 39.11], [5.81, 2.84, 39.06], [5.63, 0.81, 38.88], [9.23, 5.23, 38.54], [3.59, 1.76, 38.41], [0.67, 0.97, 38.01], [7.0, 4.81, 37.33], [4.09, 4.02, 36.94], [5.37, 0.57, 36.79], [8.97, 4.97, 36.46], [1.86, 2.92, 36.28], [3.83, 1.98, 36.23], [7.44, 1.35, 36.04], [2.48, 0.4, 35.99], [5.63, 5.03, 35.81], [5.9, 2.75, 35.48], [3.59, 5.98, 35.34], [7.6, 5.19, 34.94], [3.67, 2.35, 34.26], [7.69, 1.56, 33.86], [5.37, 4.79, 33.72], [5.65, 2.51, 33.39], [5.46, 0.46, 33.21], [3.83, 6.19, 33.16], [7.44, 5.56, 32.97], [2.48, 4.62, 32.91], [2.3, 2.57, 32.74], [2.58, 0.29, 32.41], [7.19, 3.52, 32.26], [4.27, 2.73, 31.87], [3.67, 6.57, 31.18], [7.69, 5.77, 30.77], [2.05, 2.34, 30.66], [2.31, 0.07, 30.3], [5.47, 4.7, 30.04], [7.44, 3.73, 30.07], [4.12, 3.1, 29.89], [6.06, 2.17, 29.9], [5.89, 0.13, 29.67], [2.61, 4.49, 29.29], [3.86, 1.08, 29.17], [0.92, 0.4, 28.81], [7.33, 3.94, 28.08], [4.37, 3.26, 27.69], [8.95, 6.5, 27.65], [2.36, 4.25, 27.2], [2.19, 2.22, 26.88], [4.15, 1.24, 26.96], [0.78, 0.64, 26.82], [6.07, 6.38, 26.93], [5.89, 4.37, 26.68], [6.14, 1.87, 26.24], [3.91, 5.33, 26.18], [7.84, 4.85, 25.81]], "relaxed_positions_A": [[7.84, 4.75, 6.89], [4.75, 5.14, 7.3], [6.84, 0.86, 7.19], [2.74, 1.31, 7.62], [6.52, 4.1, 8.02], [4.83, 0.47, 8.03], [3.0, 3.63, 8.09], [1.3, 0.18, 8.15], [5.1, 2.73, 8.01], [7.83, 3.15, 8.97], [6.47, 5.69, 9.07], [2.85, 5.72, 9.11], [1.21, 0.61, 10.11], [4.78, 0.8, 10.29], [3.31, 3.15, 10.31], [6.01, 3.63, 10.96], [9.76, 6.23, 11.02], [8.12, 2.7, 11.15], [6.3, 5.94, 11.29], [4.66, 2.43, 11.38], [8.4, 5.03, 11.45], [4.21, 5.48, 12.05], [6.34, 1.23, 12.12], [2.94, 1.34, 12.28], [4.54, 2.9, 13.3], [8.07, 3.02, 13.46], [6.59, 5.44, 13.53], [9.34, 5.88, 14.15], [2.84, 1.82, 14.19], [4.5, 4.99, 14.32], [6.3, 1.51, 14.42], [7.96, 4.67, 14.54], [1.47, 0.62, 14.59], [4.21, 1.06, 15.21], [2.74, 3.48, 15.27], [6.27, 3.6, 15.43], [7.86, 5.16, 16.46], [4.46, 5.27, 16.62], [6.59, 1.02, 16.68], [2.41, 1.46, 17.3], [6.16, 4.08, 17.35], [4.5, 0.57, 17.47], [2.7, 3.76, 17.58], [1.04, 0.25, 17.7], [4.79, 2.87, 17.75], [7.53, 3.31, 18.37], [6.06, 5.74, 18.43], [9.59, 5.85, 18.59], [0.94, 0.74, 19.62], [4.44, 0.84, 19.79], [2.99, 3.29, 19.84], [5.73, 3.74, 20.44], [9.49, 6.34, 20.51], [7.82, 2.82, 20.62], [6.03, 6.06, 20.74], [4.38, 2.52, 20.83], [8.13, 5.13, 20.97], [3.93, 5.57, 21.52], [6.09, 1.33, 21.54], [2.57, 1.49, 21.76], [4.31, 2.93, 22.73], [7.7, 3.09, 22.94], [6.33, 5.79, 22.99], [9.02, 6.14, 23.65], [2.56, 1.96, 23.67], [4.2, 5.2, 23.77], [5.97, 1.76, 23.92], [7.7, 4.81, 23.91], [1.17, 0.86, 24.45], [3.91, 1.3, 24.84], [2.6, 3.68, 24.43], [5.85, 3.98, 24.69], [3.49, 3.14, 43.49], [7.35, 2.25, 43.0], [5.23, 5.59, 42.92], [5.24, 3.22, 42.59], [5.13, 1.12, 42.52], [0.26, 0.28, 42.36], [7.09, 6.25, 42.08], [9.05, 5.36, 42.43], [2.05, 3.27, 42.11], [2.33, 1.07, 41.57], [6.92, 4.26, 41.44], [4.02, 3.46, 41.06], [6.99, 0.52, 40.42], [7.41, 6.48, 40.03], [1.79, 3.06, 39.87], [2.05, 0.78, 39.51], [5.19, 5.4, 39.32], [7.16, 4.4, 39.31], [3.83, 3.82, 39.09], [5.81, 2.84, 39.05], [5.63, 0.81, 38.86], [9.23, 5.23, 38.53], [3.59, 1.76, 38.39], [0.67, 0.97, 38.0], [7.0, 4.81, 37.32], [4.08, 4.02, 36.92], [5.37, 0.57, 36.78], [8.97, 4.97, 36.44], [1.86, 2.92, 36.27], [3.83, 1.98, 36.21], [7.44, 1.35, 36.03], [2.48, 0.4, 35.97], [5.63, 5.03, 35.8], [5.9, 2.75, 35.46], [3.59, 5.98, 35.32], [7.6, 5.19, 34.92], [3.67, 2.35, 34.24], [7.69, 1.56, 33.85], [5.37, 4.79, 33.7], [5.65, 2.51, 33.37], [5.46, 0.46, 33.19], [3.83, 6.19, 33.14], [7.44, 5.56, 32.95], [2.48, 4.62, 32.9], [2.3, 2.57, 32.72], [2.58, 0.29, 32.39], [7.19, 3.52, 32.25], [4.27, 2.73, 31.85], [3.67, 6.57, 31.17], [7.68, 5.77, 30.76], [2.05, 2.34, 30.64], [2.31, 0.07, 30.28], [5.47, 4.7, 30.03], [7.44, 3.73, 30.06], [4.12, 3.1, 29.88], [6.07, 2.17, 29.88], [5.89, 0.13, 29.66], [2.61, 4.49, 29.29], [3.86, 1.08, 29.16], [0.92, 0.38, 28.79], [7.33, 3.96, 28.07], [4.37, 3.27, 27.68], [8.94, 6.5, 27.64], [2.37, 4.26, 27.19], [2.18, 2.22, 26.88], [4.16, 1.23, 26.96], [0.79, 0.64, 26.82], [6.08, 6.38, 26.91], [5.89, 4.37, 26.68], [6.14, 1.87, 26.23], [3.91, 5.32, 26.17], [7.84, 4.86, 25.81]], "largest_force_eV_per_A": 0.059}, "run_times": ["structure search with the learned potential PET-MAD and D3 (144 atoms): 364 s on 16 vCPUs (Intel Xeon).", "r²SCAN+rVV10 potentials and edges of a bulk crystal in our DFT code, 2 runs (12 atoms): 4 to 13 s each on 16 vCPUs (AMD EPYC).", "HSE06 band edges of a bulk crystal in our DFT code, 2 runs (12 atoms): 9 to 12 s each on 16 vCPUs (AMD EPYC).", "r²SCAN+rVV10 relaxation of a slab in our DFT code, 3 runs (72 to 144 atoms): 74 to 453 s each on 16 vCPUs (AMD EPYC).", "r²SCAN+rVV10 single point of a slab in our DFT code, 3 runs (72 to 144 atoms): 36 to 201 s each on 16 vCPUs (AMD EPYC)."]}